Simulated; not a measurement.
{"title": "Electromigration barriers: the Al vacancy in Al3Y", "crystal": {"formula": "Al3Y", "structure": "D019", "space group": "P6_3/mmc (194)", "r²SCAN conventional cell's edges in Å, and its angles": [6.299, 6.299, 4.569, 90.0, 90.0, 120.0]}, "method": "Plane-wave PAW DFT in our DFT code, in a periodic cell of 96 sites, at the perfect crystal's lattice at 0 K, with no spin–orbit coupling or zero-point energy. The learned potential PET-MAD proposed the starting structures, and gives none of the values. Structures and vibrations are r²SCAN's, without spin, with 0.25 eV of Gaussian smearing and k-points about 0.25 Å⁻¹ apart. Energies are single points on an interpolated mesh that is three times as fine, extrapolated from 0.15 eV of smearing to none, each with a search for lower electronic and magnetic states at 0.29 Å⁻¹. PBEsol and RPBE take those structures, scaled to their own volumes of the crystal. The smooth cutoff's middle is 360 eV in r²SCAN and 360 eV in the others. Each energy is corrected to zero pressure, by r²SCAN's stress and bulk modulus.", "lab_check": "This method missed its lab check. The main method differed from the measured values of 12 energies of vacancies' formation and migration by 12% on average; 5 elements' activation energies of self-diffusion by 3% on average; 5 elements' diffusion coefficients at high temperatures by a factor of 6.9 on average (all too low); 7 tracers' activation energies in compounds by 27% on average (5 too high); and 4 tracers' diffusion coefficients in compounds by a factor of 110 on average (all too low). Those are in Al, Co, Cu, Mo, MoSi2, Ni2Si, Ni3Al, NiAl, TiAl and W, and we found no firm value for Ru, Rh or Ir. Only the compounds' tracers were outside our limits. Compounds were taken as exactly stoichiometric, though a slight excess of one element can move their energies by more than these misses.", "our_tests": "In r²SCAN, in five or six crystals of high symmetry, cells of over twice the size moved 24 single defects' formation energies by 2% on average (0.13 eV at most), and 10 vacancies' barriers by 2% (0.08 eV). One of those cells' 9 searches for an interstitial missed its lowest form, by 0.2 eV. Denser k-points moved such energies by under 1% on average, and prefactors by up to threefold. A second search, on another potential, repeated 20 of 20 defects' barriers, and VASP's single points differed on 13 by under 1% on average (0.04 eV at most). A search can still miss a lower form or route. ", "about": "As this defect travels it carries 1 Al atom the other way. A migration barrier is the highest saddle of the lowest route found on which the defect advances without end, over the lowest form that has the same atoms, which needn't lie on that route. How much it carries depends on its number too, so the activation energy adds its formation energy, with atoms taken from or given to the bulk. That is an effective energy at 300 °C, with the chemical potentials that the bulk's single defects set at the exact composition. Rates are from classical harmonic transition-state theory, with the forms in equilibrium with each other, and are poor for barriers under about 0.15 eV. All methods use r²SCAN's vibrations of all the free atoms, in which any mode under 1.0 THz counts as that, but for a saddle's unstable one. Diffusion is that of a walk on the listed hops. A hop with no prefactor of its own takes that of r²SCAN's limiting one, and a form with no vibrations of its own takes the entropy of r²SCAN's lowest. The walk's count of parallel paths can be threefold off. The temperatures stand for a working chip, an accelerated test and the hottest step in making its wiring, at zero pressure. The current's force isn't calculated here. Lengths are in Å, volumes in Å³, charges in e and moments in μB. Directions have three indices. Bader charges are rough, and are left out where the program found their basins unstable.", "search": {"about": "The potential tried hops of near atoms of either element into an empty site, and of two in a chain where one alone fell back. The defect had to stay within about 5 Å across, with at most three further misplaced atoms or empty sites. It sought no saddle over 7 eV. r²SCAN screened the likely hops by single points, and refined the lowest routes by climbing-image elastic bands.", "on the potential": {"forms": 8, "elastic bands": 12}, "in r²SCAN": {"single points": 5, "relaxations": 1, "elastic bands": 3}}, "effective formation energy of its lowest form, eV": {"r²SCAN": 1.63, "PBEsol": 1.6, "RPBE": 1.44, "spread": "0.19 eV, or 12% of their mean size"}, "supercell": [[6.2992, -10.9106, 0.0], [-6.2992, -10.9106, 0.0], [0.0, 0.0, -13.7064]], "perfect crystal, in r²SCAN": {"Al": {"mean Bader charge": -0.48, "mean Bader volume": 20.7}, "Y": {"mean Bader charge": 1.43, "mean Bader volume": 16.5}}, "forms, with energies over each method's lowest": [{"form": 1, "energy, eV": {"r²SCAN": 0.0, "PBEsol": 0.0, "RPBE": 0.0}, "in r²SCAN": {"parts": [{"part": "Al vacancy", "neighbours": {"Al": "2 at 2.69, 4 at 2.75", "Y": "2 at 3.04, 2 at 3.20"}, "neighbours in the perfect cell": {"Al": "2 at 2.74, 4 at 2.78", "Y": "2 at 3.07, 2 at 3.16"}, "neighbours' mean Bader charges": {"Al": -0.5, "Y": 1.44}}], "structure": {"elements, in order": "Al71Y24", "positions": [[1.7916, -6.2509, -5.711], [-1.7916, -6.2507, -5.711], [3.1455, -7.0452, -7.9911], [1.353, -10.112, -7.9706], [4.928, -10.1247, -7.9949], [0.0, -9.3241, -1.1585], [1.7625, -6.2622, -1.1565], [-1.7624, -6.2623, -1.1565], [3.1455, -7.0451, -3.431], [1.3529, -10.1119, -3.4516], [4.9279, -10.1246, -3.4272], [0.0, -9.3242, -10.2635], [1.7625, -6.2622, -10.2655], [-1.7625, -6.2622, -10.2655], [3.1418, -7.0474, -12.5642], [1.3604, -10.1122, -12.5643], [4.9259, -10.1252, -12.5643], [3.1475, -14.7649, -5.711], [4.9185, -11.7081, -5.711], [1.3813, -11.637, -5.7111], [0.0, -1.5864, -7.9952], [-1.7779, -4.6658, -7.9921], [1.7779, -4.6658, -7.9921], [3.1499, -14.787, -1.1447], [4.9247, -11.7103, -1.1381], [1.365, -11.6856, -1.1641], [-0.0001, -1.5862, -3.4268], [-1.778, -4.6658, -3.4299], [1.7778, -4.6658, -3.4299], [3.1499, -14.7871, -10.2774], [4.9247, -11.7104, -10.284], [1.365, -11.6856, -10.2579], [0.0, -1.5907, -12.5643], [-1.776, -4.6743, -12.5643], [1.776, -4.6742, -12.5642], [-3.1476, -14.7653, -5.711], [-1.38, -11.6359, -5.711], [-4.9186, -11.7081, -5.711], [0.0001, -12.4848, -7.9932], [-1.7712, -15.5692, -8.0021], [1.7711, -15.569, -8.0021], [-3.15, -14.7869, -1.1447], [-1.3652, -11.6857, -1.1641], [-4.9245, -11.7104, -1.1381], [0.0, -12.4848, -3.4289], [-1.7712, -15.5691, -3.4199], [1.7711, -15.569, -3.4199], [-3.1499, -14.787, -10.2773], [-1.3652, -11.6857, -10.2579], [-4.9244, -11.7104, -10.2839], [-0.0001, -12.459, -12.5642], [-1.7851, -15.5847, -12.5642], [1.785, -15.5848, -12.5643], [-0.0001, -20.2454, -5.711], [1.769, -17.1473, -5.711], [-1.7689, -17.1474, -5.711], [-3.1455, -7.0451, -7.991], [-4.9281, -10.1248, -7.9948], [-1.353, -10.1118, -7.9706], [0.0, -20.245, -1.1401], [1.7861, -17.1629, -1.1438], [-1.7861, -17.1628, -1.1438], [-3.1455, -7.045, -3.431], [-4.9282, -10.1247, -3.4273], [-1.3532, -10.1118, -3.4514], [0.0001, -20.2451, -10.282], [1.7861, -17.1629, -10.2782], [-1.7861, -17.1629, -10.2782], [-3.1418, -7.0476, -12.5642], [-4.9257, -10.1251, -12.5642], [-1.3606, -10.1123, -12.5642], [0.0, -7.2821, -7.9605], [3.1868, -9.0967, -5.711], [0.0, -7.2821, -3.4615], [3.1496, -9.099, -1.145], [0.0, -7.2832, -12.5642], [3.1497, -9.0991, -10.2772], [3.152, -12.7288, -7.9974], [-0.0001, -3.6335, -5.711], [3.152, -12.7288, -3.4247], [-0.0001, -3.6412, -1.1413], [3.1397, -12.73, -12.5642], [0.0, -3.6412, -10.2808], [-3.1518, -12.7288, -7.9969], [-0.0002, -14.5093, -5.711], [-3.1519, -12.7287, -3.4252], [0.0, -14.5401, -1.1247], [-3.1398, -12.73, -12.5642], [0.0, -14.5401, -10.2973], [0.0, -18.1927, -7.9978], [-3.1869, -9.0967, -5.7109], [0.0, -18.1926, -3.4242], [-3.1497, -9.0991, -1.145], [0.0, -18.1907, -12.5642], [-3.1497, -9.0991, -10.277]]}}}], "hops, with energies likewise": [{"hop": 1, "from form": 1, "to form": 1, "moves": ["Al goes 2.64 Å along about ⟨010⟩, from Al's site to Al's site"], "saddle, eV": {"r²SCAN": 0.49, "PBEsol": 0.51, "RPBE": 0.47}}, {"hop": 2, "from form": 1, "to form": 1, "moves": ["Al goes 2.72 Å, from Al's site to Al's site"], "saddle, eV": {"r²SCAN": 0.9, "PBEsol": 0.83, "RPBE": 0.78}, "r²SCAN Vineyard prefactor from form 1, THz": 5.8}, {"hop": 3, "from form": 1, "to form": 1, "moves": ["Al goes 3.56 Å along about ⟨110⟩, from Al's site to Al's site"], "saddle, eV": {"r²SCAN": 2.1, "PBEsol": 1.85, "RPBE": 1.8}, "r²SCAN Vineyard prefactor from form 1, THz": 24.0}], "directions": {"in the basal plane": {"the hops in one period of r²SCAN's route, each in some orientation and sense": [3, 1], "limiting hop": {"r²SCAN": 3, "PBEsol": 3, "RPBE": 3}, "migration barrier, eV": {"r²SCAN": 2.1, "PBEsol": 1.85, "RPBE": 1.8, "spread": "0.30 eV, or 16% of their mean size"}, "activation energy, with its formation, eV": {"r²SCAN": 3.73, "PBEsol": 3.45, "RPBE": 3.24, "spread": "0.49 eV, or 14% of their mean size"}, "r²SCAN migration volume": 6.9, "rates": {"r²SCAN unstable mode, i THz": 4.7, "r²SCAN Vineyard prefactor from form 1, in the fixed cell, THz": 24.0, "prefactor with thermal expansion, as used, THz": 120.0, "log10 of the passages over one such saddle each way, per second, over the number of defects in the lowest form": {"100 °C": {"r²SCAN": -14.3, "PBEsol": -10.9, "RPBE": -10.2, "spread": 4.1}, "300 °C": {"r²SCAN": -4.4, "PBEsol": -2.2, "RPBE": -1.8, "spread": 2.6}, "400 °C": {"r²SCAN": -1.7, "PBEsol": 0.3, "RPBE": 0.6, "spread": 2.3}}}, "log10 of the defect's own diffusion coefficient at 300 °C, in cm²/s": {"r²SCAN": -19.1, "PBEsol": -16.9, "RPBE": -16.5}, "limiting saddle, in r²SCAN": {"moving atoms": [{"element": "Al", "off the straight line": 0.05, "neighbours": {"Y": "3 at 2.83", "Al": "1 at 3.04, 4 at 3.11"}, "Bader charge": -0.43, "Bader volume": 24.4}], "structure": {"elements, in order": "Al71Y24", "positions": [[0.9475, -7.821, -5.711], [-1.6871, -6.2997, -5.711], [3.0214, -7.0921, -7.9075], [1.3533, -9.9812, -7.9075], [5.0069, -10.1644, -8.0285], [0.0186, -9.3682, -1.125], [1.8232, -6.2425, -1.125], [-1.8819, -6.1872, -1.0914], [3.0214, -7.0922, -3.5146], [1.3535, -9.981, -3.5145], [5.0067, -10.1643, -3.3936], [0.0184, -9.3682, -10.2972], [1.8231, -6.2425, -10.2971], [-1.8818, -6.1873, -10.3306], [3.1687, -7.0352, -12.5642], [1.3779, -10.1371, -12.5642], [4.9423, -10.1271, -12.5642], [3.1596, -14.7869, -5.711], [5.0122, -11.7509, -5.7111], [1.3832, -11.5978, -5.711], [0.0476, -1.6193, -8.0086], [-1.7932, -4.6549, -7.995], [1.7407, -4.7132, -7.9725], [3.0959, -14.736, -1.1462], [4.9487, -11.7221, -1.1392], [1.38, -11.6922, -1.1727], [0.0475, -1.6193, -3.4135], [-1.7932, -4.6548, -3.427], [1.7407, -4.7133, -3.4496], [3.096, -14.7361, -10.2758], [4.9487, -11.7222, -10.2827], [1.3799, -11.6922, -10.2493], [0.0186, -1.595, -12.5642], [-1.8435, -4.6189, -12.5643], [1.8113, -4.6665, -12.5642], [-3.2306, -14.8343, -5.711], [-1.3668, -11.6062, -5.711], [-4.8557, -11.7439, -5.711], [0.017, -12.4141, -7.966], [-1.8391, -15.6289, -7.9661], [1.7675, -15.568, -7.98], [-3.1505, -14.8, -1.1618], [-1.3565, -11.6928, -1.1618], [-4.8904, -11.7239, -1.1411], [0.0172, -12.414, -3.4559], [-1.8391, -15.6289, -3.4559], [1.7675, -15.5679, -3.442], [-3.1505, -14.7999, -10.2603], [-1.3566, -11.6928, -10.2603], [-4.8903, -11.724, -10.2809], [0.0171, -12.5039, -12.5642], [-1.7613, -15.5841, -12.5642], [1.6959, -15.5266, -12.5642], [0.0842, -20.2863, -5.711], [1.7872, -17.164, -5.711], [-1.8627, -17.2202, -5.7111], [-3.1646, -7.0302, -7.995], [-4.873, -10.1421, -8.0085], [-1.3471, -10.0615, -7.9725], [0.0276, -20.2457, -1.1393], [1.7113, -17.1343, -1.1462], [-1.7827, -17.1701, -1.1728], [-3.1646, -7.0301, -3.427], [-4.8731, -10.1421, -3.4135], [-1.347, -10.0615, -3.4496], [0.0276, -20.2458, -10.2828], [1.7113, -17.1343, -10.2759], [-1.7828, -17.17, -10.2493], [-3.2209, -7.0046, -12.5642], [-4.9085, -10.1291, -12.5642], [-1.3523, -10.1459, -12.5642], [-0.1134, -7.2083, -8.2633], [3.4006, -9.237, -5.7112], [-0.1134, -7.2082, -3.1587], [3.1756, -9.1071, -1.1428], [-0.0246, -7.2595, -12.5643], [3.1755, -9.1072, -10.279], [3.1655, -12.697, -7.9657], [-0.0079, -3.6369, -5.7111], [3.1655, -12.697, -3.4563], [-0.0065, -3.6607, -1.1214], [3.1518, -12.7042, -12.5642], [-0.0065, -3.6608, -10.3007], [-3.1104, -12.7516, -7.9864], [-0.0478, -14.5198, -5.711], [-3.1104, -12.7516, -3.4355], [-0.0332, -14.5283, -1.2047], [-3.1237, -12.744, -12.5643], [-0.0332, -14.5283, -10.2173], [-0.0198, -18.2141, -7.9658], [-3.1536, -9.0853, -5.7109], [-0.0198, -18.214, -3.4564], [-3.1321, -9.0747, -1.1214], [-0.0204, -18.1985, -12.5643], [-3.1321, -9.0746, -10.3006]]}}}, "along c": {"the hops in one period of r²SCAN's route, each in some orientation and sense": [2, 2], "limiting hop": {"r²SCAN": 2, "PBEsol": 2, "RPBE": 2}, "migration barrier, eV": {"r²SCAN": 0.9, "PBEsol": 0.83, "RPBE": 0.78, "spread": "0.13 eV, or 15% of their mean size"}, "activation energy, with its formation, eV": {"r²SCAN": 2.53, "PBEsol": 2.43, "RPBE": 2.22, "spread": "0.32 eV, or 13% of their mean size"}, "r²SCAN migration volume": 3.6, "rates": {"r²SCAN unstable mode, i THz": 4.0, "r²SCAN Vineyard prefactor from form 1, in the fixed cell, THz": 5.8, "prefactor with thermal expansion, as used, THz": 14.0, "log10 of the passages over one such saddle each way, per second, over the number of defects in the lowest form": {"100 °C": {"r²SCAN": 0.9, "PBEsol": 2.0, "RPBE": 2.6, "spread": 1.7}, "300 °C": {"r²SCAN": 5.2, "PBEsol": 5.9, "RPBE": 6.3, "spread": 1.1}, "400 °C": {"r²SCAN": 6.4, "PBEsol": 6.9, "RPBE": 7.3, "spread": 0.9}}}, "log10 of the defect's own diffusion coefficient at 300 °C, in cm²/s": {"r²SCAN": -9.8, "PBEsol": -9.1, "RPBE": -8.7}, "limiting saddle, in r²SCAN": {"moving atoms": [{"element": "Al", "off the straight line": 0.07, "neighbours": {"Al": "2 at 2.53, 2 at 2.87", "Y": "2 at 2.93"}, "Bader charge": -0.86, "Bader volume": 26.8}], "structure": {"elements, in order": "Al71Y24", "positions": [[1.7815, -6.2524, -5.7211], [-1.7964, -6.2406, -5.7211], [3.1433, -7.0388, -7.9851], [0.6501, -9.7848, -6.8531], [4.9424, -10.1313, -7.9852], [0.0159, -9.3218, -1.1549], [1.7557, -6.2697, -1.1565], [-1.7599, -6.2658, -1.1593], [3.1396, -7.0408, -3.4312], [1.36, -10.1294, -3.4761], [4.9527, -10.1382, -3.4146], [-0.0033, -9.3417, -10.2304], [1.7813, -6.2572, -10.2752], [-1.8072, -6.2353, -10.2918], [3.1413, -7.07, -12.55], [1.3683, -10.1022, -12.5516], [4.9021, -10.1122, -12.5472], [3.1369, -14.7598, -5.7099], [4.9286, -11.7174, -5.7064], [1.4972, -11.8397, -5.6365], [0.0115, -1.5859, -7.9953], [-1.8067, -4.6495, -7.9968], [1.7849, -4.6558, -7.9971], [3.1469, -14.8003, -1.1366], [4.942, -11.7027, -1.1254], [1.3741, -11.6827, -1.1539], [0.0182, -1.5975, -3.4244], [-1.7762, -4.6721, -3.4301], [1.7695, -4.6666, -3.4317], [3.1296, -14.7731, -10.2821], [4.9215, -11.6996, -10.2765], [1.347, -11.6728, -10.266], [-0.0052, -1.5864, -12.5592], [-1.7882, -4.6629, -12.5687], [1.7809, -4.6794, -12.5651], [-3.1531, -14.7818, -5.7056], [-1.2753, -11.6001, -5.7354], [-4.9118, -11.7133, -5.7075], [0.0405, -12.3596, -7.971], [-1.7763, -15.577, -8.0008], [1.7608, -15.5658, -7.999], [-3.1539, -14.7882, -1.1494], [-1.354, -11.6843, -1.1509], [-4.9152, -11.7151, -1.1443], [0.0179, -12.5053, -3.4189], [-1.7769, -15.5666, -3.4218], [1.7653, -15.5692, -3.4217], [-3.144, -14.7778, -10.2846], [-1.3898, -11.6921, -10.2875], [-4.9174, -11.711, -10.2847], [0.0072, -12.4698, -12.5554], [-1.7812, -15.581, -12.5569], [1.761, -15.5695, -12.562], [0.0264, -20.2553, -5.7096], [1.7705, -17.1489, -5.7111], [-1.7748, -17.1479, -5.7092], [-3.163, -7.0459, -8.0], [-4.902, -10.1185, -7.9965], [-1.5531, -10.0782, -8.0699], [0.0054, -20.246, -1.1377], [1.7782, -17.1635, -1.1473], [-1.7931, -17.1632, -1.1412], [-3.1443, -7.0429, -3.4299], [-4.9098, -10.1316, -3.4243], [-1.3338, -10.1254, -3.4404], [-0.0086, -20.2401, -10.2763], [1.7572, -17.1488, -10.282], [-1.7767, -17.167, -10.2747], [-3.157, -7.0267, -12.581], [-4.9422, -10.1301, -12.5698], [-1.3555, -10.1065, -12.5526], [-0.0427, -7.1864, -8.0228], [3.2466, -9.0855, -5.6833], [-0.0013, -7.2962, -3.4793], [3.1546, -9.1027, -1.1563], [-0.0117, -7.2746, -12.5507], [3.1308, -9.1045, -10.2269], [3.1561, -12.7317, -8.0117], [-0.0081, -3.6422, -5.7185], [3.1851, -12.7462, -3.379], [-0.0047, -3.6435, -1.1361], [3.1416, -12.727, -12.5658], [-0.007, -3.6464, -10.2793], [-3.1374, -12.7423, -7.9813], [-0.0177, -14.5436, -5.7255], [-3.1252, -12.7224, -3.4375], [-0.003, -14.5443, -1.1289], [-3.1454, -12.73, -12.5772], [-0.0066, -14.5229, -10.2688], [-0.0005, -18.194, -7.9878], [-3.1552, -9.0879, -5.6946], [-0.0048, -18.1952, -3.4271], [-3.1439, -9.0981, -1.1406], [-0.0033, -18.1916, -12.5703], [-3.1823, -9.07, -10.3276]]}}}}, "for reference, copper's vacancy, calculated alike": {"migration barrier, eV": {"r²SCAN": 0.81, "PBEsol": 0.82, "RPBE": 0.69}, "activation energy, with its formation, eV": {"r²SCAN": 1.96, "PBEsol": 2.07, "RPBE": 1.68}}, "run_times": ["r²SCAN relaxation of the crystal, and its stresses in each functional, in our DFT code (8 atoms): 59 s on 16 vCPUs (AMD EPYC).", "r²SCAN relaxation in our DFT code (96 atoms): 11 s on 16 vCPUs (AMD EPYC).", "r²SCAN single point, with a search for lower electronic states, in our DFT code (96 atoms): 226 s on 16 vCPUs (AMD EPYC).", "PBEsol single point, with a search for lower electronic states, in our DFT code, 5 runs (95 to 96 atoms): 11 to 15 s each on one H200.", "RPBE single point, with a search for lower electronic states, in our DFT code, 5 runs (95 to 96 atoms): 11 s each on one H200.", "r²SCAN vibrations in our DFT code, 5 runs (95 to 96 atoms): 9 to 137 s each on one H200.", "search for forms and paths on a learned potential (95 atoms): 228 s on 16 vCPUs (AMD EPYC).", "r²SCAN single points on proposed structures in our DFT code (95 atoms): 9 s on one H200.", "r²SCAN relaxation in our DFT code (95 atoms): 9 s on one H200.", "r²SCAN climbing-image elastic band in our DFT code, 3 runs (95 atoms): 13 to 15 s each on one H200.", "r²SCAN single point, with a search for lower electronic states, in our DFT code, 4 runs (95 atoms): 14 to 16 s each on one H200."]}